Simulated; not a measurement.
{"formula": "K3RaCu7S6", "space_group": "C2/m", "property": "Bader charges", "method": {"name": "r²SCAN, with Bader's analysis of the density", "program": "our DFT code", "known_error": "In our tests on over 100 crystals, our DFT code's and VASP's mean charges of an element differed by 0.01 e in the median, and by about 0.3 e at most, in perchlorates, where our DFT code's match a calculation with all the electrons."}, "notes": ["Sites are numbered by element in the order of the structure's list, and are given only where an element's atoms differ by 0.05 e or more.", "A Bader charge is not an oxidation state: in a salt it's usually smaller, and in an alloy it also counts how the atoms share the space.", "Our own script averages the atoms' charges, and gives any maximum of the density on a bond between two like atoms of a non-metal or metalloid to those atoms.", "The values leave out spin–orbit coupling.", "The remaining notes are on the crystal's structure and ground state.", "Nearly all the compounds of Ra from which the hull is built are copies of like elements' compounds, so a missing competing phase is likelier than usual.", "r²SCAN puts Cu's and Ag's filled d levels too high, so such a compound's gap is typically 0.6 to 1.1 eV too narrow, and can close."], "values": {"mean_charges_e": {"K": 0.81, "Ra": 1.52, "Cu": 0.35, "S": -1.06}, "charges_of_unlike_sites_e": {"Cu1": 0.32, "Cu2": 0.31, "Cu3": 0.37}, "mean_basin_volumes_Å3": {"K": 21.0, "Ra": 30.3, "Cu": 14.6, "S": 29.0}}, "structure": {"cell": {"a": 7.29, "b": 12.549, "c": 8.431, "beta": 106.81}, "sites": [["K", "2a", 0, 0, 0], ["K", "4g", 0, 0.3434, 0], ["Ra", "2d", 0, 0.5, 0.5], ["Cu", "2c", 0, 0, 0.5], ["Cu", "4f", 0.25, 0.25, 0.5], ["Cu", "8j", 0.062, 0.1676, 0.6856], ["S", "4i", 0.2166, 0, 0.7378], ["S", "8j", 0.2362, 0.182, 0.2603]], "relaxed_in": "r²SCAN", "starting_structure": "a guess, made by putting other elements into another crystal's structure, with its cell estimated from like compounds, by learned potentials and a fit to DFT's volumes"}, "ground_state": {"method": "r²SCAN", "program": "our DFT code", "energy_above_hull_meV_per_atom": 0, "magnetic_order": "none"}, "run_times": {"this_property": ["Our DFT code, r²SCAN single point with Bader charges (17 atoms, 100 k-points): 28 s on 16 vCPUs (Intel Xeon)."]}}